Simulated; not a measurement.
{"material": "Pna2₁ BeSiN₂(010) on Fd-3m Ge(111)", "family": "junctions of semiconductors and insulators", "design": {"substrate": "Ge", "film": "BeSiN2", "fit": 1}, "method": "One abrupt interface between two stoichiometric slabs in vacuum, at 0 K, with the film strained to the substrate. Indices are on the axes of each space group's standard setting. Each crystal was relaxed beforehand in r²SCAN+rVV10 in VASP. The learned potential PET-MAD ranked its faces and endings, and with D3 chose the arrangement, and but for magnetic metals and some other magnets set the film's thinning and inner displacements and each slab's far face, which DFT holds as they are. r²SCAN+rVV10 in our DFT code (PAW, 480 eV, dipole correction) relaxed up to 6 Å on each side of the interface, and the same atoms of each slab alone, for up to three pairs of endings. The values are those of the pair with the highest work of separation less the cost of its two cuts, which is the potential's less what the bare slabs gain in DFT. Band edges are those of the unstrained bulk crystals in HSE06, plus any spin–orbit shift from r²SCAN in VASP, lined up by the atoms' potentials in each slab's middle, and followed to the interface along any field there.", "check_against_measurements": {"summary": "The valence offsets were compared with published measurements on 103 pairs, whatever face was measured, and the conduction offsets on 40, many of them derived from measured gaps. They were 0.91 and 0.93 eV off (root mean square). Half of the valence offsets were within 0.38 eV, but 19 missed by over 1 eV, and the worst by 3.9 eV. Sorted afterwards, those with a face that is said to be made neutral by a partly filled plane, or with a warning of a field, did no better than predicting no change, and those with a gap of over 6 eV were about 1.2 eV off. The work and the dipole are unchecked. About a fifth of the library was added after this comparison: most of its magnets, ordered alloys and semimetals, every crystal of over 24 atoms, and those with Pr, Nd or a noble gas.", "properties": {"valence offset": {"bar": "missed, with a mean error in a change of 0.92 eV, against a bar of 0.35 and 1.76 for predicting no change", "least_change_taken_as_resolved": "0.95 eV"}, "conduction offset": {"bar": "missed, with a mean error in a change of 0.70 eV, against a bar of 0.35 and 1.42 for predicting no change", "least_change_taken_as_resolved": "0.95 eV"}}}, "known_limit": "Our DFT code often warns that a k-mesh, which is shifted off Γ, lacks the crystal's symmetry. For 107 bulk crystals with that warning, the HSE06 gaps were within 0.1 eV of VASP's. Its effect on the slabs is untested.", "warnings": ["Nothing tests how far the two crystals would react in time, or whether this interface could be grown. Other faces, endings or oxygen contents can give very different values."], "caution": "Some of these results are doubtful; see the notes after them.", "substrate": {"formula": "Ge", "space_group": "Fd-3m", "lattice_lengths_A": [5.658, 5.658, 5.658], "face": "(111)", "cells_in_the_ending": 1, "outer_planes_before_relaxing": "Ge, Ge at 0.8 Å", "hse06_gap_eV": 0.67, "r2scan_rvv10_gap_without_spin_orbit_coupling_eV": 0.44, "spin_orbit_coupling_included": true, "bare_ionisation_energy_eV": 4.67, "bare_electron_affinity_eV": 4.0}, "film": {"formula": "BeSiN2", "space_group": "Pna2_1", "lattice_lengths_A": [4.969, 5.739, 4.672], "face": "(010)", "cells_in_the_ending": 1, "outer_planes_before_relaxing": "BeSiN₂, BeSiN₂ at 1.5 Å, BeSiN₂ at 2.9 Å", "on_the_relaxed_bare_face": "each element's outermost atom lies at a depth of 0.0 Å for N, 0.2 Å for Be and 0.3 Å for Si", "note": "The lattice lengths are the unstrained crystal's, and the bare levels the strained film's.", "hse06_gap_eV": 6.5, "r2scan_rvv10_gap_without_spin_orbit_coupling_eV": 5.76, "spin_orbit_coupling_included": false, "bare_ionisation_energy_eV": 7.73, "bare_electron_affinity_eV": 1.23}, "fit": "3 cells of BeSiN₂(010) on 5 of Ge(111), with [101] along [1-21], in 69.3 Å² and 219 atoms; the film is strained by +3.5% and −3.8% in the plane and +0.6% along its normal", "values": {"valence_offset_eV": -2.8, "conduction_offset_eV": 3.03, "work_of_separation_J_per_m2": 1.31, "shortest_distance_across_A": 1.96, "interface_dipole_eV": 0.26, "alignment": "straddling (type I), with the lower conduction edge in Ge and the higher valence edge in Ge"}, "standard_errors": {"work_of_separation_J_per_m2": 0.04, "valence_offset_eV": 0.16, "conduction_offset_eV": 0.16, "interface_dipole_eV": 0.21}, "definitions": {"valence_offset_eV": "The film's valence edge less the substrate's.", "conduction_offset_eV": "The film's conduction edge less the substrate's.", "work_of_separation_J_per_m2": "The energy to part the interface into two relaxed slabs, with the film still strained.", "shortest_distance_across_A": "The shortest distance between an atom of the substrate and one of the film.", "interface_dipole_eV": "How far joining raises the film's levels against the substrate's, from where a common vacuum level puts them.", "standard_errors": "Rough allowances for tied endings, a field in a slab, charge in r²SCAN's bands or a semimetal's gap on the k-mesh. They aren't statistical, and leave out the method's own error."}, "search": ["the learned potential PET-MAD, with D3's dispersion, relaxed 32 placings of 2 pairs of endings, and has a work of separation of 1.20 J/m² for this one", "Ge ends, before relaxing and in one cell of its face, in Ge, Ge at 0.8 Å", "BeSiN₂ ends, before relaxing and in one cell of its face, in BeSiN₂, BeSiN₂ at 1.5 Å, BeSiN₂ at 2.9 Å", "the far face of Ge, away from the interface, is capped with hydrogen, which the count of atoms includes"], "other_endings": ["in the same DFT with BeSiN₂ ending in another arrangement of the same planes, which ranks 0.02 J/m² behind: valence offset −3.11 eV, conduction offset +2.72 eV, dipole −0.15 eV and work of separation 1.38 J/m², with a bare ionisation energy of 7.63 eV for BeSiN₂ and N–Ge nearest across (its joined cell's furthest atom, of Ge, moved 0.44 Å; less sure, for next to no gap in the joined cell and states deep in a bare slab's gap)", "another pair of endings ties with the first, in this ranking or in the potential's alone, so its values could have come first"], "bonding": "shortest distance across 1.96 Å (N–Ge, the film's atom first); contacts within 1.17 times their covalent radii and 0.7 Å of both atoms' shortest: N–Ge 4.3 per nm² at 1.96–2.10 Å, Si–Ge 4.3 per nm² at 2.30–2.48 Å", "structure": {"cell_A": [[0.0, 6.93, 0.0], [-10.002, -3.465, 0.0], [0.0, 0.0, 53.76]], "symbols": "Ge Ge Ge Ge Ge Ge Ge Ge Ge Ge Ge Ge Ge Ge H Ge Ge Ge Ge Ge Ge Ge Ge Ge Ge Ge Ge Ge Ge H Ge Ge Ge Ge Ge Ge Ge Ge Ge Ge Ge Ge Ge Ge H Ge Ge Ge Ge Ge Ge Ge Ge Ge Ge Ge Ge Ge Ge H Ge Ge Ge Ge Ge Ge Ge Ge Ge Ge Ge Ge Ge Ge H N Be Si N N Si Be N N Be Si N N Si Be N N Be Si N N Si Be N N Be Si N N Si Be N N Be Si N N Si Be N N Be Si N N Si Be N N Be Si N N Si Be N N Be Si N N Si Be N N Be Si N N Si Be N N Be Si N N Si Be N N Be Si N N Si Be N N Be Si N N Si Be N N Be Si N N Si Be N N Be Si N N Si Be N N Be Si N N Si Be N N Be Si N N Si Be N N Be Si N N Si Be N N Be Si N N Si Be N", "substrate_atoms": 75, "positions_from_the_learned_potential_A": [[-5.99, 1.16, 8.52], [-7.99, 2.31, 9.3], [-7.99, 2.31, 11.74], [-7.99, 0.0, 12.56], [-8.0, -0.0, 15.01], [-6.0, 1.15, 15.83], [-6.0, 1.15, 18.28], [-8.0, 2.31, 19.1], [-8.0, 2.31, 21.55], [-8.0, -0.0, 22.36], [-8.0, 0.03, 24.85], [-5.99, 1.17, 25.75], [-6.02, 1.15, 28.24], [-8.01, 2.55, 28.85], [-5.99, 1.16, 6.98], [-1.99, 1.16, 8.52], [-3.99, 2.31, 9.3], [-3.99, 2.31, 11.74], [-3.99, 0.0, 12.56], [-4.0, -0.0, 15.01], [-2.0, 1.15, 15.83], [-2.0, 1.15, 18.28], [-4.0, 2.31, 19.1], [-4.0, 2.31, 21.55], [-4.0, -0.0, 22.36], [-4.02, -0.03, 24.81], [-1.97, 1.13, 25.44], [-2.4, 1.33, 27.77], [-4.21, 2.43, 29.34], [-1.99, 1.16, 6.98], [-3.99, 4.62, 8.52], [-5.99, -1.15, 9.3], [-5.99, -1.15, 11.74], [-5.99, 3.47, 12.56], [-6.0, 3.46, 15.01], [-4.0, 4.62, 15.83], [-4.0, 4.62, 18.28], [-6.0, -1.15, 19.1], [-6.0, -1.15, 21.55], [-6.0, 3.46, 22.36], [-5.96, 3.46, 24.84], [-3.96, 4.6, 25.71], [-4.06, 4.67, 28.17], [-6.26, -1.24, 28.83], [-3.99, 4.62, 6.98], [-7.99, -2.31, 8.52], [-9.99, -1.15, 9.3], [-9.99, -1.15, 11.74], [-10.0, 3.47, 12.56], [0.0, 0.0, 15.01], [-8.0, -2.31, 15.83], [-8.0, -2.31, 18.28], [-10.0, -1.15, 19.1], [-10.0, -1.15, 21.55], [0.0, 0.0, 22.36], [-9.98, 3.4, 24.78], [-8.02, -2.33, 25.55], [-8.29, -2.13, 27.94], [-0.44, 2.37, 28.75], [-7.99, -2.31, 6.98], [-9.99, 1.16, 8.52], [-1.99, 5.78, 9.3], [-1.99, 5.78, 11.74], [-1.99, 3.47, 12.56], [-2.0, 3.46, 15.01], [-0.0, 4.62, 15.83], [-0.0, 4.62, 18.28], [-2.0, 5.77, 19.1], [-2.0, 5.77, 21.55], [-2.0, 3.46, 22.36], [-1.96, 3.49, 24.81], [-9.99, 1.16, 25.81], [-0.12, 4.75, 28.42], [-2.07, 6.11, 28.89], [-9.99, 1.16, 6.98], [-3.6, 1.39, 46.78], [-1.47, 3.83, 46.58], [-4.03, 2.94, 46.52], [-3.05, 4.28, 46.72], [-1.93, -0.32, 45.36], [-9.84, -1.57, 45.37], [-2.61, 1.27, 45.39], [-1.37, 2.65, 45.33], [-3.04, 4.39, 43.91], [-4.28, 3.04, 43.86], [-1.49, 3.64, 43.88], [-3.58, 1.42, 43.87], [-1.4, 2.63, 42.47], [-2.59, 1.32, 42.46], [-9.83, -1.57, 42.45], [-1.89, -0.25, 42.44], [-3.55, 1.48, 41.03], [-1.5, 3.63, 41.02], [-4.26, 3.05, 41.0], [-3.07, 4.36, 40.99], [-1.92, -0.32, 39.59], [-9.83, -1.57, 39.57], [-2.63, 1.31, 39.56], [-1.36, 2.65, 39.55], [-3.03, 4.38, 38.14], [-4.3, 3.04, 38.13], [-1.5, 3.63, 38.12], [-3.58, 1.42, 38.1], [-1.4, 2.63, 36.7], [-2.59, 1.32, 36.69], [-9.83, -1.57, 36.67], [-1.89, -0.25, 36.66], [-3.55, 1.48, 35.26], [-1.49, 3.63, 35.26], [-4.25, 3.05, 35.25], [-3.05, 4.35, 35.24], [-1.91, -0.31, 33.8], [-9.82, -1.56, 33.83], [-2.61, 1.32, 33.81], [-1.35, 2.66, 33.77], [-3.02, 4.37, 32.4], [-4.3, 3.05, 32.39], [-1.49, 3.63, 32.33], [-3.59, 1.45, 32.38], [-1.36, 2.55, 30.96], [-2.66, 1.38, 30.92], [-9.79, -1.39, 31.21], [-2.03, -0.25, 30.78], [-0.27, 4.86, 46.78], [-8.14, 3.83, 46.58], [-0.69, 6.41, 46.52], [-9.72, -2.65, 46.72], [-8.6, -0.32, 45.36], [-6.51, 1.89, 45.37], [-9.28, 1.27, 45.39], [-8.03, 2.65, 45.33], [-9.7, -2.54, 43.91], [-0.95, 6.5, 43.86], [-8.16, 3.64, 43.88], [-0.25, 4.88, 43.87], [-8.07, 2.63, 42.47], [-9.26, 1.32, 42.46], [-6.5, 1.89, 42.45], [-8.56, -0.25, 42.44], [-0.22, 4.95, 41.03], [-8.17, 3.63, 41.02], [-0.92, 6.52, 41.0], [-9.74, -2.57, 40.99], [-8.59, -0.32, 39.59], [-6.5, 1.89, 39.57], [-9.29, 1.31, 39.56], [-8.03, 2.65, 39.55], [-9.7, -2.55, 38.14], [-0.96, 6.5, 38.13], [-8.16, 3.63, 38.12], [-0.25, 4.88, 38.1], [-8.07, 2.63, 36.7], [-9.26, 1.32, 36.69], [-6.5, 1.89, 36.67], [-8.56, -0.25, 36.66], [-0.22, 4.95, 35.25], [-8.17, 3.64, 35.26], [-0.92, 6.52, 35.23], [-9.74, -2.58, 35.22], [-8.59, -0.31, 33.83], [-6.5, 1.91, 33.86], [-9.28, 1.31, 33.8], [-8.04, 2.64, 33.75], [-9.71, -2.58, 32.38], [-0.95, 6.52, 32.29], [-8.16, 3.65, 32.34], [-0.29, 4.92, 32.26], [-8.04, 2.53, 30.92], [-9.17, 1.19, 30.98], [-6.45, 2.08, 31.24], [-8.6, -0.35, 30.99], [-6.94, -2.07, 46.78], [-4.81, 0.36, 46.58], [-7.36, -0.52, 46.52], [-6.39, 0.82, 46.72], [-5.27, 3.15, 45.36], [-3.17, 5.36, 45.37], [-5.95, 4.74, 45.39], [-4.7, -0.81, 45.33], [-6.37, 0.92, 43.91], [-7.62, -0.43, 43.86], [-4.83, 0.17, 43.88], [-6.91, -2.05, 43.87], [-4.73, -0.84, 42.47], [-5.92, 4.79, 42.46], [-3.17, 5.36, 42.45], [-5.22, 3.21, 42.44], [-6.89, -1.98, 41.03], [-4.83, 0.16, 41.02], [-7.59, -0.41, 41.0], [-6.41, 0.89, 40.99], [-5.25, 3.15, 39.59], [-3.16, 5.36, 39.57], [-5.96, 4.77, 39.56], [-4.7, -0.82, 39.55], [-6.37, 0.91, 38.14], [-7.63, -0.43, 38.13], [-4.83, 0.16, 38.12], [-6.92, -2.05, 38.1], [-4.74, -0.84, 36.7], [-5.92, 4.79, 36.69], [-3.17, 5.36, 36.67], [-5.22, 3.21, 36.66], [-6.9, -1.99, 35.26], [-4.83, 0.16, 35.28], [-7.59, -0.41, 35.24], [-6.41, 0.9, 35.24], [-5.26, 3.16, 33.84], [-3.16, 5.37, 33.85], [-5.95, 4.77, 33.82], [-4.7, -0.81, 33.85], [-6.36, 0.92, 32.42], [-7.62, -0.44, 32.35], [-4.82, 0.18, 32.43], [-6.93, -2.06, 32.33], [-4.68, -0.86, 31.11], [-5.85, 4.83, 30.97], [-3.19, 5.58, 31.25], [-5.28, 3.19, 30.96]], "relaxed_positions_A": [[-5.99, 1.16, 8.52], [-7.99, 2.31, 9.3], [-7.99, 2.31, 11.74], [-7.99, 0.0, 12.56], [-8.0, 0.0, 15.01], [-6.0, 1.15, 15.83], [-6.0, 1.15, 18.28], [-8.0, 2.31, 19.1], [-8.0, 2.31, 21.55], [-8.0, 0.0, 22.36], [-7.94, -0.1, 24.78], [-6.0, 1.12, 25.77], [-6.01, 1.38, 28.3], [-8.06, 2.77, 28.96], [-5.99, 1.16, 6.98], [-1.99, 1.16, 8.52], [-3.99, 2.31, 9.3], [-3.99, 2.31, 11.74], [-3.99, 0.0, 12.56], [-4.0, 0.0, 15.01], [-2.0, 1.15, 15.83], [-2.0, 1.15, 18.28], [-4.0, 2.31, 19.1], [-4.0, 2.31, 21.55], [-4.0, 0.0, 22.36], [-4.06, -0.11, 24.83], [-2.04, 1.03, 25.5], [-2.17, 1.62, 27.82], [-4.19, 2.64, 29.51], [-1.99, 1.16, 6.98], [-3.99, 4.62, 8.52], [-5.99, -1.15, 9.3], [-5.99, -1.15, 11.74], [-5.99, 3.47, 12.56], [-6.0, 3.46, 15.01], [-4.0, 4.62, 15.83], [-4.0, 4.62, 18.28], [-6.0, -1.15, 19.1], [-6.0, -1.15, 21.55], [-6.0, 3.46, 22.36], [-5.94, 3.38, 24.84], [-3.95, 4.55, 25.76], [-3.98, 4.87, 28.25], [-6.19, -1.03, 28.92], [-3.99, 4.62, 6.98], [-7.99, -2.31, 8.52], [-9.99, -1.15, 9.3], [-9.99, -1.15, 11.74], [-10.0, 3.47, 12.56], [0.0, 0.0, 15.01], [-8.0, -2.31, 15.83], [-8.0, -2.31, 18.28], [-10.0, -1.15, 19.1], [-10.0, -1.15, 21.55], [0.0, 0.0, 22.36], [-10.01, 3.26, 24.85], [-7.99, -2.44, 25.53], [-8.12, -1.94, 27.89], [-0.12, 2.99, 27.77], [-7.99, -2.31, 6.98], [-9.99, 1.16, 8.52], [-1.99, 5.78, 9.3], [-1.99, 5.78, 11.74], [-1.99, 3.47, 12.56], [-2.0, 3.46, 15.01], [0.0, 4.62, 15.83], [0.0, 4.62, 18.28], [-2.0, 5.77, 19.1], [-2.0, 5.77, 21.55], [-2.0, 3.46, 22.36], [-2.05, 3.35, 24.74], [-10.01, 0.83, 25.61], [-0.11, 4.96, 29.04], [-2.01, 6.4, 29.03], [-9.99, 1.16, 6.98], [-3.61, 1.51, 46.96], [-1.48, 3.95, 46.75], [-4.03, 3.07, 46.7], [-3.06, 4.41, 46.89], [-1.94, -0.19, 45.54], [-9.85, -1.45, 45.55], [-2.62, 1.39, 45.57], [-1.37, 2.77, 45.5], [-3.04, 4.51, 44.08], [-4.29, 3.16, 44.03], [-1.5, 3.76, 44.05], [-3.58, 1.54, 44.05], [-1.4, 2.75, 42.65], [-2.59, 1.45, 42.64], [-9.84, -1.45, 42.62], [-1.89, -0.13, 42.61], [-3.56, 1.6, 41.21], [-1.5, 3.75, 41.19], [-4.26, 3.18, 41.18], [-3.07, 4.48, 41.16], [-1.92, -0.19, 39.77], [-9.83, -1.45, 39.75], [-2.63, 1.43, 39.73], [-1.37, 2.77, 39.73], [-3.04, 4.5, 38.31], [-4.3, 3.16, 38.31], [-1.5, 3.75, 38.3], [-3.59, 1.54, 38.28], [-1.41, 2.75, 36.88], [-2.59, 1.45, 36.86], [-9.84, -1.45, 36.85], [-1.89, -0.13, 36.84], [-3.56, 1.6, 35.43], [-1.49, 3.75, 35.42], [-4.26, 3.18, 35.41], [-3.06, 4.48, 35.41], [-1.92, -0.18, 33.97], [-9.83, -1.45, 33.98], [-2.61, 1.45, 33.97], [-1.36, 2.78, 33.97], [-3.03, 4.51, 32.56], [-4.3, 3.19, 32.54], [-1.49, 3.76, 32.51], [-3.59, 1.58, 32.54], [-1.37, 2.71, 31.17], [-2.62, 1.55, 31.09], [-9.81, -1.25, 31.31], [-2.04, -0.1, 30.94], [-0.27, 4.98, 46.96], [-8.14, 3.95, 46.75], [-0.7, 6.53, 46.7], [-9.73, -2.52, 46.89], [-8.6, -0.19, 45.54], [-6.51, 2.01, 45.55], [-9.29, 1.39, 45.57], [-8.04, 2.77, 45.5], [-9.71, -2.42, 44.08], [-0.95, 6.63, 44.03], [-8.17, 3.76, 44.05], [-0.25, 5.01, 44.05], [-8.07, 2.75, 42.65], [-9.26, 1.45, 42.64], [-6.5, 2.02, 42.62], [-8.56, -0.13, 42.61], [-0.22, 5.07, 41.21], [-8.17, 3.75, 41.19], [-0.93, 6.64, 41.18], [-9.74, -2.45, 41.16], [-8.59, -0.19, 39.77], [-6.5, 2.02, 39.75], [-9.3, 1.43, 39.73], [-8.04, 2.77, 39.73], [-9.7, -2.43, 38.31], [-0.97, 6.62, 38.31], [-8.17, 3.75, 38.3], [-0.25, 5.01, 38.28], [-8.07, 2.75, 36.88], [-9.26, 1.45, 36.86], [-6.5, 2.02, 36.85], [-8.56, -0.13, 36.84], [-0.22, 5.07, 35.43], [-8.17, 3.76, 35.41], [-0.93, 6.64, 35.39], [-9.73, -2.45, 35.39], [-8.58, -0.2, 34.0], [-6.5, 2.04, 34.0], [-9.3, 1.43, 33.96], [-8.04, 2.78, 33.91], [-9.72, -2.46, 32.52], [-0.94, 6.64, 32.46], [-8.16, 3.77, 32.47], [-0.28, 5.05, 32.51], [-8.03, 2.66, 31.06], [-9.22, 1.29, 31.15], [-6.46, 2.19, 31.35], [-8.59, -0.24, 31.18], [-6.94, -1.95, 46.96], [-4.81, 0.48, 46.75], [-7.37, -0.4, 46.7], [-6.39, 0.94, 46.89], [-5.27, 3.27, 45.54], [-3.18, 5.48, 45.55], [-5.95, 4.86, 45.57], [-4.7, -0.69, 45.5], [-6.37, 1.04, 44.08], [-7.62, -0.3, 44.03], [-4.83, 0.29, 44.05], [-6.92, -1.92, 44.05], [-4.74, -0.71, 42.65], [-5.93, 4.91, 42.64], [-3.17, 5.48, 42.62], [-5.23, 3.34, 42.61], [-6.89, -1.86, 41.21], [-4.84, 0.29, 41.19], [-7.6, -0.29, 41.18], [-6.41, 1.02, 41.16], [-5.26, 3.27, 39.77], [-3.17, 5.48, 39.75], [-5.96, 4.89, 39.73], [-4.7, -0.7, 39.73], [-6.37, 1.03, 38.31], [-7.63, -0.3, 38.31], [-4.83, 0.29, 38.3], [-6.92, -1.92, 38.28], [-4.74, -0.71, 36.88], [-5.93, 4.91, 36.86], [-3.17, 5.48, 36.85], [-5.23, 3.34, 36.84], [-6.9, -1.87, 35.43], [-4.84, 0.29, 35.44], [-7.6, -0.29, 35.41], [-6.41, 1.02, 35.41], [-5.25, 3.29, 34.0], [-3.17, 5.5, 34.01], [-5.96, 4.9, 33.96], [-4.71, -0.67, 34.01], [-6.36, 1.05, 32.56], [-7.63, -0.34, 32.5], [-4.82, 0.32, 32.56], [-6.91, -1.94, 32.47], [-4.66, -0.74, 31.26], [-5.85, 4.97, 31.08], [-3.17, 5.7, 31.38], [-5.27, 3.32, 31.07]], "largest_force_eV_per_A": 0.053}, "notes_on_the_results": {"warnings": ["Alone, the slab of Ge has states deep in its gap, as a face that isn't fully reconstructed does. Its bare levels, the dipole and the work may therefore be far from a real surface's, and so may the line-up where the crystals hardly bond.", "The joined cell has next to no gap in r²SCAN, so the offsets depend on how the states there are filled.", "The joined cell has rearranged, moving an atom of Ge in Ge by 1.3 Å, and another search could end elsewhere."]}, "run_times": ["structure search with the learned potential PET-MAD and D3 (219 atoms): 1,132 s on 16 vCPUs (AMD EPYC).", "r²SCAN+rVV10 potentials and edges of a bulk crystal in our DFT code, 2 runs (2 to 16 atoms): 3 to 6 s each on 16 vCPUs (AMD EPYC).", "HSE06 band edges of a bulk crystal in our DFT code, 2 runs (2 to 16 atoms): 4 to 7 s each on 16 vCPUs (AMD EPYC).", "r²SCAN+rVV10 relaxation of a slab in our DFT code, 5 runs (75 to 219 atoms): 75 to 1,960 s each on 16 vCPUs (AMD EPYC, Intel Xeon).", "r²SCAN+rVV10 single point of a slab in our DFT code, 5 runs (75 to 219 atoms): 33 to 287 s each on 16 vCPUs (AMD EPYC, Intel Xeon)."]}